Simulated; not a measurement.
{"property": "nucleation of a metal on a surface: a small cluster", "metal": "Ir", "atoms": 2, "substrate": "chlorinated monoclinic HfO₂(-111), with 2.3 terminal Cl and 6.9 bridging Cl per nm²", "series": ["Ir clusters on chlorinated monoclinic HfO₂(-111), with 2.3 terminal Cl and 6.9 bridging Cl per nm², by the number of atoms", "Clusters of 2 atoms on chlorinated monoclinic HfO₂(-111), with 2.3 terminal Cl and 6.9 bridging Cl per nm², by the metal", "Clusters of 2 Ir atoms, by the substrate"], "slab": "The slab was cut from the bulk crystal, with 3 trilayers, of which the lowest is held. Some of the top layer's O were each exchanged for two Cl, at places that were sought with the learned potential PET-MAD and ranked in r²SCAN+rVV10. Its back has the same ending, which is held too. Its cell has 120 atoms. Its Cl are crowded, as close as about 3 Å, so a metal that takes one off also releases strain.", "method": "Plane-wave PAW DFT, with a dipole correction, a 2×2 k-mesh and 0.03 eV of Gaussian smearing, from which the energies are extrapolated to none. r²SCAN+rVV10 (cutoff 570 eV) chose the structures. PBEsol (510 eV) and rev-vdW-DF2 (510 eV) relaxed those again wherever they give a value, with no wider search. All are on r²SCAN+rVV10's lattice. HSE06+D3(BJ) (510 eV) gives single points on r²SCAN+rVV10's structures. In the DFT code each final energy had a search for lower electronic states with collinear spins, which doesn't try every magnetic order. There is no spin–orbit, zero-point or thermal term, and no vibrations were calculated. The free atom is in each method's lowest state, which needn't be the real atom's.", "search": "The learned potentials PET-MAD-S v1.6.0 and PET-OMat-S v1.0.0 (with D3) and a third one relaxed 430 random, grown and altered starts, and any that split or came within 4.3 Å of its periodic image was dropped. r²SCAN+rVV10 at 450 eV on a 1×1 k-mesh shifted off Γ began to relax 8 of their low structures, and went on with 2, of which 1 had the full settings. A potential also chose some of the relaxations' steps, but every structure here ends on DFT's own forces (at most 0.06 eV/Å, or 0.08 in the other relaxed methods).", "definitions": "On the learned potentials most of this metal's clusters break bonds of this surface, so flat and heaped ones aren't compared. The energies are of the lowest structure that was met by relaxing clusters onto the surface, and include any reaction, so the binding against free atoms is only a lower bound. A positive binding is a gain.", "known_errors": "This method missed our own marks against measurements. In r²SCAN+rVV10, dimers' binding on metals had a median error of 47% (0.09 eV; always guessing the measured median gives 34%), too strong in 6 of 14, with the right sign in 10 of 11 changes over 0.1 eV. Lone atoms' binding, nearly all on metals, had a median error of 26% (0.53 eV; always guessing the measured median gives 15%), too strong in 21 of 26, with the right sign in 48 of 62 changes over 0.1 eV. Whether the flat cluster of six is the lower gave the observed wetting in 50 of 59 pairs, and wrongly said 'wets' in 9 and 'does not wet' in 0, while guessing that metals alone are wetted gets 50. No nitride, silica or passivated face was among these. A search of twice the effort from another seed, on 5 random pairs of this sort, ended over 0.1 eV lower for 3 of 10 structures and as much higher for 1 (by at most 0.6 eV, or 4% of that one's binding against free atoms).", "doubts": ["Some of these results are doubtful; see the notes after them."], "energies_eV": {"energy per atom over the bulk metal": {"r²SCAN+rVV10": 2.94, "PBEsol": 2.78, "rev-vdW-DF2": 2.76}, "binding per atom, against free atoms": {"r²SCAN+rVV10": 4.64, "PBEsol": 5.6, "rev-vdW-DF2": 4.94, "HSE06+D3(BJ)": 4.44}}, "structures_in_r²SCAN+rVV10": {"surface_cell_ang": [[11.87, 0.0], [-4.94, 11.03]], "lowest": {"shape": "a line", "distances_between_neighbours_ang": [2.63], "each_atom's_nearest_in_the_slab_ang": ["Cl 2.30, Cl 2.33, Cl 2.51, Hf 2.64", "Cl 2.30, Cl 2.35, Cl 2.63, Hf 2.64"], "heights_over_the_clean_slab's_highest_atom_but_H_ang": [-0.43, -0.36], "slab_bonds_parted": {"Cl–Hf": 4}, "largest_move_of_a_slab_atom_but_H_ang": 2.01, "bader_charge_e": -0.09, "atoms'_Hirshfeld_moments_muB": [0.0, 0.0], "moment_of_the_cell_muB": 0.0, "highest_filled_and_lowest_empty_level_on_the_mesh_from_the_vacuum_eV": [-5.62, -4.45], "binding_within_the_cluster_lifted_off_and_frozen_eV": 3.06, "binding_of_that_frozen_cluster_to_the_slab_eV": 6.22, "distance_to_its_periodic_image_ang": 10.0, "atoms_from_its_middle_ang": ["Ir -0.20 -1.30 -0.03", "Ir 0.20 1.30 0.03"], "nearest_slab_atoms_ang": ["Cl -2.34 -1.29 0.80", "Cl 2.41 1.33 0.67", "Cl 1.99 -1.99 0.38", "Cl -2.11 1.64 0.34", "Cl -0.89 -3.71 -0.21", "Cl -0.05 3.91 -0.17", "Hf 0.51 -0.02 -2.23", "O -0.73 1.78 -2.69", "Hf -2.77 -2.21 -1.53", "O 0.96 -2.02 -2.89", "Hf 0.72 3.28 -2.44"]}}, "states_in_HSE06+D3(BJ)": {"lowest": {"moment_of_the_cell_muB": 0.0, "highest_filled_and_lowest_empty_level_on_the_mesh_from_the_vacuum_eV": [-6.21, -4.17]}, "clean slab": {"band_edges_from_the_vacuum_on_a_2x2_mesh_through_Gamma_eV": [-8.44, -4.04]}}, "lone_adatom": {"in_r²SCAN+rVV10": {"each_atom's_nearest_in_the_slab_ang": ["O 2.15, Cl 2.18"], "heights_over_the_clean_slab's_highest_atom_but_H_ang": [-0.42], "slab_bonds_parted": {"Cl–Hf": 2}, "largest_move_of_a_slab_atom_but_H_ang": 1.8, "bader_charge_e": -0.02, "atoms'_Hirshfeld_moments_muB": [0.6], "moment_of_the_cell_muB": 1.0, "highest_filled_and_lowest_empty_level_on_the_mesh_from_the_vacuum_eV": [-6.36, -4.99]}}, "free_atom's_unpaired_electrons": {"r²SCAN+rVV10": 3.0, "PBEsol": 3.0, "rev-vdW-DF2": 3.0, "HSE06+D3(BJ)": 3.0}, "bulk_metal_cohesive_energy_eV": {"r²SCAN+rVV10": 7.58, "PBEsol": 8.38, "rev-vdW-DF2": 7.71}, "clean_slab_in_r²SCAN+rVV10": {"band_edges_from_the_vacuum_on_a_2x2_mesh_through_Gamma_eV": [-7.85, -4.4]}, "notes_on_the_results": {"doubts": ["Under the lowest cluster, a slab atom over 4.5 Å away moved by 1.0 Å, so its energy may include a change of the surface itself.", "Where a surface reacts, a wider search often finds a lower lone adatom, and this one has had none. So no binding of a lone adatom, or against one, is given.", "On the learned potentials, bonds of the slab parted under 88% of the clusters of four that were let down on it. Such structures are many, so a lower one may well have been missed, for the lone adatom too."]}, "run_times": ["relaxations with a learned potential, and not DFT, 3 runs (121 to 122 atoms): 8 to 18 s each on one shared H100.", "search for a cluster's structures on the learned potential PET-MAD-S v1.6.0, 2 runs (121 to 122 atoms): 644 to 1,322 s each on 8 vCPUs (AMD EPYC, Intel Xeon).", "search for a cluster's structures on the learned potential PET-OMat-S v1.0.0, 2 runs (121 to 122 atoms): 524 to 1,346 s each on 8 vCPUs (AMD EPYC).", "r²SCAN+rVV10 points of a first look at a cluster, in the DFT code, 12 runs (121 to 122 atoms): 397 to 1,079 s each on 8 vCPUs (AMD EPYC, AMD EPYC 9755, Intel Xeon).", "r²SCAN+rVV10 points of a first look at a cluster (first steps chosen on PET-MAD-S v1.6.0, corrected to them), in the DFT code, 2 runs (121 to 122 atoms): 536 to 930 s each on 8 vCPUs (AMD EPYC, AMD EPYC 9755).", "r²SCAN+rVV10 points of a first look at a cluster (first steps chosen on PET-OMat-S v1.0.0, corrected to them), in the DFT code, 2 runs (121 to 122 atoms): 577 to 653 s each on 8 vCPUs (AMD EPYC 9755, Intel Xeon).", "r²SCAN+rVV10 points that relax a cluster (first steps chosen on PET-MAD-S v1.6.0, corrected to them), in the DFT code, 2 runs (121 to 122 atoms): 358 to 554 s each on 8 vCPUs (AMD EPYC, Intel Xeon).", "r²SCAN+rVV10 points that relax a cluster (first steps chosen on PET-OMat-S v1.0.0, corrected to them), in the DFT code, 2 runs (121 to 122 atoms): 301 to 1,758 s each on 8 vCPUs (Intel Xeon).", "r²SCAN+rVV10 points that relax a cluster, with the search for lower states (first steps chosen on PET-MAD-S v1.6.0, corrected to them), in the DFT code (122 atoms): 1,687 s on 16 vCPUs (Intel Xeon).", "PBEsol points that relax a cluster, with the search for lower states (first steps chosen on PET-MAD-S v1.6.0, corrected to them), in the DFT code (122 atoms): 1,213 s on 16 vCPUs (Intel Xeon).", "rev-vdW-DF2 points that relax a cluster, with the search for lower states (first steps chosen on PET-MAD-S v1.6.0, corrected to them), in the DFT code (122 atoms): 676 s on 16 vCPUs (AMD EPYC).", "HSE06+D3(BJ) single point, with no result as it ran out of memory, 2 runs: 2,829 to 5,676 s each on 32 vCPUs (AMD EPYC 9755).", "HSE06+D3(BJ) single point of a cluster on its slab, with the search for lower states, in the DFT code, 2 runs (121 to 122 atoms): 97 to 126 s each on one H100.", "r²SCAN+rVV10 single points of a cluster lifted off its slab, with the search for lower states, in the DFT code (2 atoms): 306 s on 8 vCPUs (Intel Xeon).", "r²SCAN+rVV10 relaxation of a clean slab (120 atoms): 645 s on 16 vCPUs (AMD EPYC 9R45).", "test of whether clusters break a slab's bonds, on the learned potential PET-MAD-S v1.6.0 (124 atoms): 417 s on 4 vCPUs (AMD EPYC).", "test of whether clusters break a slab's bonds, on the learned potential PET-OMat-S v1.0.0 (124 atoms): 369 s on 4 vCPUs (AMD EPYC).", "drawing of a cluster's random starts, 5 runs (121 to 123 atoms): 2 to 3 s each on 4 vCPUs (AMD EPYC).", "r²SCAN+rVV10 points that relax a cluster, in the DFT code, 2 runs (121 atoms): 283 to 442 s each on 8 vCPUs (AMD EPYC 9755).", "r²SCAN+rVV10 points that relax a cluster, with the search for lower states, in the DFT code (121 atoms): 892 s on 16 vCPUs (Intel Xeon 6975P-C).", "PBEsol relaxation of a clean slab, 2 runs (120 atoms): 86 to 422 s each on 16 vCPUs (AMD EPYC, Intel Xeon).", "PBEsol points that relax a cluster, with the search for lower states, in the DFT code (121 atoms): 382 s on 16 vCPUs (AMD EPYC).", "rev-vdW-DF2 relaxation of a clean slab, 2 runs (120 atoms): 250 to 708 s each on 16 vCPUs (AMD EPYC 9755).", "rev-vdW-DF2 points that relax a cluster, with the search for lower states, in the DFT code (121 atoms): 733 s on 16 vCPUs (Intel Xeon 6975P-C).", "r²SCAN+rVV10 single point of a clean slab, with the search for lower states, in the DFT code (120 atoms): 1,278 s on 16 vCPUs (Intel Xeon).", "r²SCAN+rVV10 states of a free atom in the DFT code (1 atoms): 242 s on 8 vCPUs (AMD EPYC).", "r²SCAN+rVV10 relaxation of a bulk metal in the DFT code (1 atoms): 12 s on 8 vCPUs (AMD EPYC).", "r²SCAN+rVV10 single point of a clean slab, for its band edges, in the DFT code (120 atoms): 28 s on 32 vCPUs (Intel Xeon).", "PBEsol single point of a clean slab, with the search for lower states, in the DFT code (120 atoms): 184 s on 16 vCPUs (AMD EPYC).", "PBEsol states of a free atom in the DFT code (1 atoms): 33 s on 8 vCPUs (AMD EPYC).", "PBEsol relaxation of a bulk metal in the DFT code (1 atoms): 8 s on 8 vCPUs (AMD EPYC).", "rev-vdW-DF2 single point of a clean slab, with the search for lower states, in the DFT code (120 atoms): 477 s on 16 vCPUs (Intel Xeon).", "rev-vdW-DF2 states of a free atom in the DFT code (1 atoms): 81 s on 8 vCPUs (AMD EPYC).", "rev-vdW-DF2 relaxation of a bulk metal in the DFT code (1 atoms): 10 s on 8 vCPUs (AMD EPYC).", "single point of the clean slab, with no result as it ran out of memory: 3,961 s on 32 vCPUs (AMD EPYC 9755).", "HSE06+D3(BJ) single point of a clean slab, with the search for lower states, in the DFT code (120 atoms): 4,946 s on 60 vCPUs (Intel Xeon).", "HSE06+D3(BJ) states of a free atom in the DFT code (1 atoms): 86 s on 8 vCPUs (AMD EPYC).", "HSE06+D3(BJ) single point of a clean slab, for its band edges, in the DFT code (120 atoms): 295 s on 32 vCPUs (AMD EPYC 9755)."]}